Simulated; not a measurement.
{"material": "Pm-3m LaAlO₃(110) on Ia-3 Lu₂O₃(110)", "family": "junctions of semiconductors and insulators", "design": {"substrate": "Lu2O3", "film": "LaAlO3 Pm-3m", "fit": 1}, "method": "One abrupt interface between two stoichiometric slabs in vacuum, at 0 K, with the film strained to the substrate. Indices are on the axes of each space group's standard setting. Each crystal was relaxed beforehand in r²SCAN+rVV10 in VASP. The learned potential PET-MAD ranked its faces and endings, and with D3 chose the arrangement, and but for magnetic metals and some other magnets set the film's thinning and inner displacements and each slab's far face, which DFT holds as they are. r²SCAN+rVV10 in our DFT code (PAW, 480 eV, dipole correction) relaxed up to 6 Å on each side of the interface, and the same atoms of each slab alone, for up to three pairs of endings. The values are those of the pair with the highest work of separation less the cost of its two cuts, which is the potential's less what the bare slabs gain in DFT. Band edges are those of the unstrained bulk crystals in HSE06, plus any spin–orbit shift from r²SCAN in VASP, lined up by the atoms' potentials in each slab's middle, and followed to the interface along any field there.", "check_against_measurements": {"summary": "The valence offsets were compared with published measurements on 103 pairs, whatever face was measured, and the conduction offsets on 40, many of them derived from measured gaps. They were 0.91 and 0.93 eV off (root mean square). Half of the valence offsets were within 0.38 eV, but 19 missed by over 1 eV, and the worst by 3.9 eV. Sorted afterwards, those with a face that is said to be made neutral by a partly filled plane, or with a warning of a field, did no better than predicting no change, and those with a gap of over 6 eV were about 1.2 eV off. The work and the dipole are unchecked. About a fifth of the library was added after this comparison: most of its magnets, ordered alloys and semimetals, every crystal of over 24 atoms, and those with Pr, Nd or a noble gas.", "properties": {"valence offset": {"bar": "missed, with a mean error in a change of 0.92 eV, against a bar of 0.35 and 1.76 for predicting no change", "least_change_taken_as_resolved": "0.95 eV"}, "conduction offset": {"bar": "missed, with a mean error in a change of 0.70 eV, against a bar of 0.35 and 1.42 for predicting no change", "least_change_taken_as_resolved": "0.95 eV"}}}, "warnings": ["The 4f electrons of Lu are held in the core, as for a trivalent atom, by pslibrary's PAW files with an added f projector that was set by agreement with VASP.", "Only those faces of Lu₂O₃ that have small cells were tried, so it may have one of lower energy.", "Nothing tests how far the two crystals would react in time, or whether this interface could be grown. Other faces, endings or oxygen contents can give very different values."], "caution": "Some of these results are doubtful; see the notes after them.", "substrate": {"formula": "Lu2O3", "space_group": "Ia-3", "face": "(110)", "cells_in_the_ending": 1, "outer_planes_before_relaxing": "LuO₃, Lu₃O₂ at 0.4 Å, O at 0.6 Å, Lu₃O₃ at 2.0 Å", "on_the_relaxed_bare_face": "each element's outermost atom lies at a depth of 0.0 Å for O and 0.2 Å for Lu", "hse06_gap_eV": 5.72, "r2scan_rvv10_gap_without_spin_orbit_coupling_eV": 4.64, "spin_orbit_coupling_included": true, "bare_ionisation_energy_eV": 6.21, "bare_electron_affinity_eV": 0.5}, "film": {"formula": "LaAlO3", "space_group": "Pm-3m", "face": "(110)", "cells_in_the_ending": 1, "outer_planes_before_relaxing": "O, LaAlO at 1.3 Å, O₂ at 2.7 Å (the cut goes through a plane of O₂, and leaves it partly filled, with O)", "on_the_relaxed_bare_face": "each element's outermost atom lies at a depth of 0.0 Å for O, 1.0 Å for La and 1.1 Å for Al", "note": "The lattice lengths are the unstrained crystal's, and the bare levels the strained film's.", "hse06_gap_eV": 4.87, "r2scan_rvv10_gap_without_spin_orbit_coupling_eV": 4.0, "spin_orbit_coupling_included": true, "bare_ionisation_energy_eV": 7.79, "bare_electron_affinity_eV": 2.92}, "fit": "4 cells of LaAlO₃(110) on 1 of Lu₂O₃(110), with [1-12] along [1-1-1], in 74.1 Å² and 240 atoms; the film is strained by −4.1% and −4.1% in the plane and +2.3% along its normal", "values": {"valence_offset_eV": 0.0, "conduction_offset_eV": -0.84, "work_of_separation_J_per_m2": 1.8, "shortest_distance_across_A": 2.16, "interface_dipole_eV": 1.58, "alignment": "between types I and II, as the two valence edges are nearly level"}, "standard_errors": {}, "definitions": {"valence_offset_eV": "The film's valence edge less the substrate's.", "conduction_offset_eV": "The film's conduction edge less the substrate's.", "work_of_separation_J_per_m2": "The energy to part the interface into two relaxed slabs, with the film still strained.", "shortest_distance_across_A": "The shortest distance between an atom of the substrate and one of the film.", "interface_dipole_eV": "How far joining raises the film's levels against the substrate's, from where a common vacuum level puts them."}, "search": ["the learned potential PET-MAD, with D3's dispersion, relaxed 32 placings of 2 pairs of endings, and has a work of separation of 1.87 J/m² for this one", "Lu₂O₃ ends, before relaxing and in one cell of its face, in LuO₃, Lu₃O₂ at 0.4 Å, O at 0.6 Å, Lu₃O₃ at 2.0 Å", "LaAlO₃ ends, before relaxing and in one cell of its face, in O, LaAlO at 1.3 Å, O₂ at 2.7 Å (the cut goes through a plane of O₂, and leaves it partly filled, with O)"], "other_endings": ["in the same DFT with Lu₂O₃ ending in Lu₃O₃, LuO₃ at 0.4 Å, LuO₃ at 1.8 Å, Lu₃O₂ at 2.2 Å, which ranks 0.07 J/m² behind: valence offset −0.65 eV, conduction offset −1.50 eV, dipole +1.13 eV and work of separation 1.73 J/m², with a bare ionisation energy of 6.00 eV for Lu₂O₃ and O–Lu nearest across (its joined cell's furthest atom, of La, moved 0.53 Å)"], "bonding": "shortest distance across 2.16 Å (O–Lu, the film's atom first); contacts within 1.17 times their covalent radii and 0.7 Å of both atoms' shortest: O–Lu 5.4 per nm² at 2.16–2.27 Å, La–O 4.0 per nm² at 2.35–2.51 Å", "structure": {"cell_A": [[8.868, 0.0, 0.0], [-2.956, 8.36, 0.0], [0.0, 0.0, 50.4]], "symbols": "Lu O O O Lu Lu O O O Lu O Lu O O Lu Lu O O Lu O Lu O O O Lu Lu O O O Lu O Lu O O Lu Lu O O Lu O Lu O O O Lu Lu O O O Lu O Lu O O Lu Lu O O Lu O Lu O O O Lu Lu O O O Lu O Lu O O Lu Lu O O Lu O Lu O O O Lu Lu O O O Lu O Lu O O Lu Lu O O Lu O O La Al O O O La Al O O O La Al O O O La Al O O O La Al O O O La Al O O O La Al O O O La Al O O O La Al O O O La Al O O O La Al O O O La Al O O O La Al O O O La Al O O O La Al O O O La Al O O O La Al O O O La Al O O O La Al O O O La Al O O O La Al O O O La Al O O O La Al O O O La Al O O O La Al O O O La Al O O O La Al O O O La Al O O", "substrate_atoms": 100, "positions_from_the_learned_potential_A": [[1.67, 4.94, 6.71], [5.23, 7.74, 6.64], [4.97, 0.75, 6.64], [3.8, 4.96, 6.72], [4.21, 2.81, 6.9], [-1.71, 7.02, 6.92], [6.28, 3.16, 7.03], [1.95, 2.93, 6.98], [-0.44, 5.33, 6.81], [7.05, 1.13, 7.08], [-0.74, 8.27, 8.25], [4.24, 6.38, 8.22], [1.95, 6.17, 8.38], [-0.46, 2.19, 8.53], [-1.44, 4.14, 8.47], [1.44, 8.33, 8.55], [6.37, 6.11, 8.65], [3.9, 2.1, 8.89], [1.64, 1.95, 8.85], [6.57, 0.08, 8.91], [-1.29, 7.15, 10.21], [6.37, 3.15, 10.26], [3.95, 5.44, 10.23], [-0.45, 5.08, 10.35], [1.68, 5.51, 10.44], [7.56, 1.33, 10.42], [1.97, 3.37, 10.51], [0.81, 7.6, 10.59], [0.82, 0.75, 10.61], [4.25, 3.29, 10.66], [3.79, 8.36, 11.93], [7.19, 4.32, 12.01], [-2.25, 6.5, 12.02], [3.66, 1.77, 12.17], [4.43, 6.27, 12.25], [1.48, 2.09, 12.25], [-0.7, 2.41, 12.34], [2.25, 6.04, 12.49], [1.67, 8.22, 12.49], [5.08, 4.18, 12.57], [7.59, 0.91, 13.82], [2.12, 3.41, 13.9], [-0.83, 4.95, 13.91], [0.97, 0.82, 13.98], [-1.67, 7.04, 14.06], [4.24, 2.86, 14.06], [0.45, 7.46, 14.14], [4.94, 7.13, 14.22], [5.46, 1.05, 14.23], [1.28, 5.36, 14.3], [5.21, 4.09, 15.55], [1.28, 2.23, 15.63], [7.9, 2.05, 15.64], [2.51, 6.41, 15.79], [4.43, -0.0, 15.87], [-1.48, 4.18, 15.87], [3.4, 1.95, 15.96], [-1.98, 6.31, 16.11], [4.63, 6.13, 16.11], [0.7, 4.27, 16.19], [4.63, 3.0, 17.44], [0.45, 7.31, 17.52], [0.97, 1.23, 17.53], [5.46, 0.9, 17.6], [7.59, 1.32, 17.68], [1.67, 5.5, 17.68], [4.94, 7.54, 17.76], [6.74, 3.41, 17.84], [3.79, 4.95, 17.85], [-1.67, 7.45, 17.92], [0.83, 4.19, 19.19], [4.23, 0.15, 19.28], [3.68, 2.34, 19.29], [6.61, 5.94, 19.42], [1.49, 2.09, 19.5], [4.43, 6.27, 19.53], [2.25, 6.6, 19.62], [8.16, 1.84, 19.75], [-1.27, 4.04, 19.73], [-0.84, 8.35, 19.8], [1.68, 5.12, 21.15], [5.06, 7.58, 21.2], [5.09, 0.77, 21.19], [3.92, 5.01, 21.29], [4.24, 2.87, 21.39], [-1.69, 7.02, 21.39], [6.37, 3.29, 21.43], [1.99, 2.98, 21.46], [-0.43, 5.21, 21.5], [7.21, 1.16, 21.59], [2.31, 0.01, 22.63], [4.27, 6.38, 22.97], [1.97, 6.13, 23.11], [-0.44, 2.21, 23.08], [7.35, 4.19, 23.05], [1.44, 8.36, 23.13], [6.34, 6.02, 23.17], [3.91, 2.2, 23.47], [1.74, 1.87, 23.25], [6.63, 0.11, 23.51], [6.75, 3.28, 43.76], [7.7, 1.49, 42.73], [-1.27, 4.48, 42.66], [0.4, 3.7, 42.93], [-0.45, 5.63, 41.39], [6.98, 3.59, 41.21], [0.29, 3.55, 39.91], [6.19, 2.49, 39.96], [7.67, 1.44, 39.95], [6.92, 3.52, 38.55], [-0.46, 5.61, 38.6], [1.76, 5.63, 37.22], [-1.19, 4.58, 37.22], [0.28, 3.54, 37.22], [-0.45, 5.63, 35.86], [6.94, 3.54, 35.86], [0.28, 3.54, 34.49], [0.28, 6.67, 34.49], [1.76, 5.63, 34.49], [6.94, 3.54, 33.13], [-0.45, 5.63, 33.13], [1.76, 5.63, 31.76], [-1.19, 4.58, 31.76], [0.28, 3.54, 31.76], [-0.48, 5.61, 30.36], [6.87, 3.55, 30.43], [0.29, 3.56, 29.12], [0.32, 6.65, 29.01], [1.8, 5.67, 29.21], [7.04, 3.62, 27.8], [-0.21, 5.61, 27.47], [1.81, 5.7, 25.54], [-1.19, 4.47, 26.4], [0.39, 3.68, 25.76], [6.76, 3.52, 25.08], [0.84, 1.19, 43.76], [-1.17, 7.76, 42.73], [1.69, 2.39, 42.66], [3.35, 1.61, 42.93], [2.51, 3.54, 41.39], [1.07, 1.5, 41.21], [3.25, 1.46, 39.91], [0.28, 0.4, 39.96], [-1.2, 7.71, 39.95], [1.01, 1.43, 38.55], [2.49, 3.52, 38.6], [4.72, 3.54, 37.22], [1.76, 2.49, 37.22], [3.24, 1.45, 37.22], [2.5, 3.54, 35.86], [1.02, 1.45, 35.86], [3.24, 1.45, 34.49], [3.24, 4.58, 34.49], [4.72, 3.54, 34.49], [1.02, 1.45, 33.13], [2.5, 3.54, 33.13], [4.72, 3.54, 31.76], [1.76, 2.49, 31.76], [3.24, 1.45, 31.76], [2.5, 3.51, 30.36], [1.05, 1.39, 30.45], [3.23, 1.45, 29.13], [3.21, 4.6, 28.98], [4.68, 3.47, 28.91], [1.05, 1.58, 27.85], [2.39, 3.77, 27.48], [4.73, 3.56, 26.29], [1.64, 2.47, 26.46], [3.33, 1.65, 26.42], [1.05, 1.24, 25.22], [3.79, 5.37, 43.76], [4.74, 3.58, 42.73], [4.64, 6.57, 42.66], [6.31, 5.79, 42.93], [5.46, 7.72, 41.39], [4.02, 5.68, 41.21], [6.2, 5.64, 39.91], [3.24, 4.58, 39.96], [4.71, 3.53, 39.95], [3.97, 5.61, 38.55], [5.45, 7.7, 38.6], [-1.19, 7.72, 37.22], [4.72, 6.67, 37.22], [6.2, 5.63, 37.22], [5.46, 7.72, 35.86], [3.98, 5.63, 35.86], [6.2, 5.63, 34.49], [0.28, 0.4, 34.49], [-1.19, 7.72, 34.49], [3.98, 5.63, 33.13], [5.46, 7.72, 33.13], [-1.19, 7.72, 31.76], [4.72, 6.67, 31.76], [6.2, 5.63, 31.76], [5.46, 7.68, 30.36], [4.02, 5.56, 30.42], [6.19, 5.61, 29.1], [0.25, 0.42, 29.0], [-1.23, 7.66, 28.94], [4.07, 5.67, 27.78], [5.43, 7.87, 27.51], [-1.17, 7.75, 26.42], [4.68, 6.6, 26.43], [6.35, 5.78, 26.33], [4.07, 5.52, 25.05], [0.84, 7.46, 43.76], [1.79, 5.67, 42.73], [4.64, 0.3, 42.66], [3.35, 7.88, 42.93], [5.46, 1.45, 41.39], [1.07, 7.77, 41.21], [3.25, 7.73, 39.91], [0.28, 6.67, 39.96], [1.76, 5.62, 39.95], [1.01, 7.7, 38.55], [5.45, 1.43, 38.6], [7.67, 1.45, 37.22], [4.72, 0.4, 37.22], [3.24, 7.72, 37.22], [5.46, 1.45, 35.86], [1.02, 7.72, 35.86], [3.24, 7.72, 34.49], [6.2, 2.49, 34.49], [7.67, 1.45, 34.49], [1.02, 7.72, 33.13], [5.46, 1.45, 33.13], [7.67, 1.45, 31.76], [4.72, 0.4, 31.76], [3.24, 7.72, 31.76], [5.42, 1.43, 30.35], [0.95, 7.72, 30.45], [3.27, 7.73, 29.05], [6.22, 2.47, 28.97], [7.67, 1.46, 29.22], [1.07, 7.83, 27.85], [5.66, 1.49, 27.46], [7.61, 1.35, 25.23], [4.69, 0.34, 26.48], [3.24, 7.7, 26.18], [0.86, 7.78, 25.17]], "relaxed_positions_A": [[1.67, 4.94, 6.71], [5.23, 7.74, 6.64], [4.97, 0.75, 6.64], [3.8, 4.96, 6.72], [4.21, 2.81, 6.9], [-1.71, 7.02, 6.92], [6.28, 3.16, 7.03], [1.95, 2.93, 6.98], [-0.44, 5.33, 6.81], [7.05, 1.13, 7.08], [-0.74, 8.27, 8.25], [4.24, 6.38, 8.22], [1.95, 6.17, 8.38], [-0.46, 2.19, 8.53], [-1.44, 4.14, 8.47], [1.44, 8.33, 8.55], [6.37, 6.11, 8.65], [3.9, 2.1, 8.89], [1.64, 1.95, 8.85], [6.57, 0.08, 8.91], [-1.29, 7.15, 10.21], [6.37, 3.15, 10.26], [3.95, 5.44, 10.23], [-0.45, 5.08, 10.35], [1.68, 5.51, 10.44], [7.56, 1.33, 10.42], [1.97, 3.37, 10.51], [0.81, 7.6, 10.59], [0.82, 0.75, 10.61], [4.25, 3.29, 10.66], [3.79, 8.36, 11.93], [7.19, 4.32, 12.01], [-2.25, 6.5, 12.02], [3.66, 1.77, 12.17], [4.43, 6.27, 12.25], [1.48, 2.09, 12.25], [-0.7, 2.41, 12.34], [2.25, 6.04, 12.49], [1.67, 8.22, 12.49], [5.08, 4.18, 12.57], [7.59, 0.91, 13.82], [2.12, 3.41, 13.9], [-0.83, 4.95, 13.91], [0.97, 0.82, 13.98], [-1.67, 7.04, 14.06], [4.24, 2.86, 14.06], [0.45, 7.46, 14.14], [4.94, 7.13, 14.22], [5.46, 1.05, 14.23], [1.28, 5.36, 14.3], [5.21, 4.09, 15.55], [1.28, 2.23, 15.63], [7.9, 2.05, 15.64], [2.51, 6.41, 15.79], [4.43, 0.0, 15.87], [-1.48, 4.18, 15.87], [3.4, 1.95, 15.96], [-1.98, 6.31, 16.11], [4.63, 6.13, 16.11], [0.7, 4.27, 16.19], [4.63, 3.0, 17.44], [0.45, 7.31, 17.52], [0.97, 1.23, 17.53], [5.46, 0.9, 17.6], [7.59, 1.32, 17.68], [1.67, 5.5, 17.68], [4.94, 7.54, 17.76], [6.74, 3.41, 17.84], [3.79, 4.95, 17.85], [-1.67, 7.45, 17.92], [0.84, 4.18, 19.18], [4.22, 0.14, 19.25], [3.66, 2.32, 19.26], [6.61, 5.93, 19.41], [1.49, 2.08, 19.47], [4.43, 6.26, 19.5], [2.25, 6.59, 19.59], [8.16, 1.86, 19.73], [-1.26, 4.03, 19.71], [-0.85, 8.36, 19.78], [1.68, 5.1, 21.1], [5.04, 7.57, 21.16], [5.07, 0.77, 21.15], [3.91, 5.0, 21.24], [4.22, 2.86, 21.34], [-1.7, 7.0, 21.34], [6.36, 3.26, 21.38], [1.98, 2.97, 21.42], [-0.43, 5.19, 21.47], [7.19, 1.15, 21.55], [2.29, -0.04, 22.61], [4.25, 6.38, 22.9], [1.98, 6.15, 23.03], [-0.46, 2.2, 23.01], [7.33, 4.16, 22.98], [1.43, 8.34, 23.07], [6.3, 5.97, 23.07], [3.87, 2.16, 23.38], [1.73, 1.82, 23.18], [6.61, 0.1, 23.45], [6.77, 3.31, 43.74], [7.72, 1.52, 42.71], [-1.24, 4.51, 42.64], [0.42, 3.73, 42.91], [-0.43, 5.67, 41.37], [7.0, 3.63, 41.19], [0.31, 3.58, 39.89], [6.22, 2.52, 39.94], [7.69, 1.47, 39.93], [6.95, 3.55, 38.53], [-0.44, 5.65, 38.58], [1.79, 5.66, 37.2], [-1.17, 4.62, 37.2], [0.31, 3.57, 37.2], [-0.43, 5.66, 35.84], [6.96, 3.57, 35.84], [0.31, 3.57, 34.47], [0.31, 6.71, 34.47], [1.79, 5.66, 34.47], [6.96, 3.57, 33.11], [-0.43, 5.66, 33.11], [1.79, 5.66, 31.74], [-1.17, 4.62, 31.74], [0.31, 3.57, 31.74], [-0.46, 5.64, 30.33], [6.89, 3.58, 30.4], [0.31, 3.59, 29.06], [0.35, 6.68, 28.99], [1.82, 5.7, 29.18], [7.06, 3.65, 27.75], [-0.2, 5.63, 27.44], [1.83, 5.72, 25.5], [-1.17, 4.49, 26.35], [0.41, 3.72, 25.7], [6.77, 3.53, 25.03], [0.86, 1.22, 43.74], [-1.14, 7.79, 42.71], [1.71, 2.42, 42.64], [3.38, 1.64, 42.91], [2.53, 3.58, 41.37], [1.09, 1.54, 41.19], [3.27, 1.49, 39.89], [0.31, 0.43, 39.94], [-1.17, 7.74, 39.93], [1.03, 1.46, 38.53], [2.52, 3.56, 38.58], [4.74, 3.57, 37.2], [1.79, 2.53, 37.2], [3.27, 1.48, 37.2], [2.53, 3.57, 35.84], [1.05, 1.48, 35.84], [3.27, 1.48, 34.47], [3.27, 4.62, 34.47], [4.74, 3.57, 34.47], [1.05, 1.48, 33.11], [2.53, 3.57, 33.11], [4.74, 3.57, 31.74], [1.79, 2.53, 31.74], [3.27, 1.48, 31.74], [2.52, 3.54, 30.33], [1.07, 1.42, 30.42], [3.26, 1.48, 29.09], [3.24, 4.63, 28.95], [4.69, 3.5, 28.87], [1.08, 1.61, 27.81], [2.4, 3.81, 27.43], [4.75, 3.58, 26.27], [1.66, 2.49, 26.41], [3.35, 1.67, 26.38], [1.08, 1.27, 25.17], [3.82, 5.4, 43.74], [4.77, 3.61, 42.71], [4.67, 6.6, 42.64], [6.33, 5.82, 42.91], [5.49, 7.76, 41.37], [4.05, 5.72, 41.19], [6.23, 5.67, 39.89], [3.26, 4.61, 39.94], [4.74, 3.56, 39.93], [3.99, 5.64, 38.53], [5.47, 7.74, 38.58], [-1.17, 7.75, 37.2], [4.74, 6.71, 37.2], [6.22, 5.66, 37.2], [5.48, 7.75, 35.84], [4.0, 5.66, 35.84], [6.22, 5.66, 34.47], [0.31, 0.44, 34.47], [-1.17, 7.75, 34.47], [4.0, 5.66, 33.11], [5.48, 7.75, 33.11], [-1.17, 7.75, 31.74], [4.74, 6.71, 31.74], [6.22, 5.66, 31.74], [5.48, 7.71, 30.33], [4.05, 5.59, 30.4], [6.22, 5.65, 29.07], [0.27, 0.46, 28.98], [-1.21, 7.69, 28.91], [4.11, 5.69, 27.74], [5.46, 7.9, 27.47], [-1.14, 7.78, 26.4], [4.7, 6.62, 26.38], [6.38, 5.82, 26.26], [4.08, 5.55, 25.0], [0.86, 7.49, 43.74], [1.81, 5.7, 42.71], [4.67, 0.33, 42.64], [3.38, 7.91, 42.91], [5.49, 1.49, 41.37], [1.09, 7.81, 41.19], [3.27, 7.76, 39.89], [0.31, 6.7, 39.94], [1.78, 5.65, 39.93], [1.03, 7.73, 38.53], [5.47, 1.47, 38.58], [7.7, 1.48, 37.2], [4.74, 0.44, 37.2], [3.27, 7.75, 37.2], [5.48, 1.48, 35.84], [1.05, 7.75, 35.84], [3.27, 7.75, 34.47], [6.22, 2.53, 34.47], [7.7, 1.48, 34.47], [1.05, 7.75, 33.11], [5.48, 1.48, 33.11], [7.7, 1.48, 31.74], [4.74, 0.44, 31.74], [3.27, 7.75, 31.74], [5.44, 1.46, 30.31], [0.97, 7.75, 30.43], [3.3, 7.77, 28.98], [6.25, 2.5, 28.94], [7.7, 1.49, 29.19], [1.09, 7.86, 27.81], [5.68, 1.52, 27.42], [7.62, 1.36, 25.17], [4.71, 0.37, 26.44], [3.26, 7.73, 26.16], [0.9, 7.81, 25.12]], "largest_force_eV_per_A": 0.057}, "notes_on_the_results": {"known_limit": "Where our DFT code holds a lanthanide's 4f shell in the core, it uses pslibrary's PAW files with an added f projector. That projector was set by agreement with VASP, so a repeat in VASP isn't wholly independent. ", "warnings": ["In the slab of LaAlO₃, the elements' potentials have shifted from the bulk's by amounts that differ by 0.48 eV, and their mean places its edges.", "LaAlO₃'s bare levels, and so the dipole, are those of its partly filled plane, and may be far from a real surface's. So may the line-up, where the crystals hardly bond."]}, "run_times": ["structure search with the learned potential PET-MAD and D3 (240 atoms): 839 s on 16 vCPUs (AMD EPYC).", "r²SCAN+rVV10 potentials and edges of a bulk crystal in our DFT code (40 atoms): 13 s on 16 vCPUs (AMD EPYC).", "HSE06 band edges of a bulk crystal in our DFT code (40 atoms): 102 s on 60 vCPUs (AMD EPYC).", "r²SCAN+rVV10 potentials and edges of a bulk crystal in our DFT code (5 atoms): 4 s on 16 vCPUs (AMD EPYC).", "HSE06 band edges of a bulk crystal in our DFT code (5 atoms): 5 s on 16 vCPUs (AMD EPYC).", "r²SCAN+rVV10 relaxation of a slab in our DFT code, 4 runs (100 to 240 atoms): 168 to 2,552 s each on 16 vCPUs (AMD EPYC, Intel Xeon).", "r²SCAN+rVV10 single point of a slab in our DFT code, 2 runs (240 atoms): 467 to 928 s each on 60 vCPUs (AMD EPYC, Intel Xeon).", "r²SCAN+rVV10 single point of a slab in our DFT code, 2 runs (100 atoms): 242 to 305 s each on 16 vCPUs (AMD EPYC).", "r²SCAN+rVV10 relaxation of a slab in our DFT code (140 atoms): 288 s on 16 vCPUs (AMD EPYC).", "r²SCAN+rVV10 single point of a slab in our DFT code (140 atoms): 98 s on 16 vCPUs (Intel Xeon)."]}